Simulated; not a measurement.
{"series": "Reactions with Al(N(CH3)2)3 in the gas: exchange of ligands, by its Al–N(CH3)2, at a precursor's Br", "what_changes": "the precursor, which may be a fragment of one or the product of its earlier exchanges, and may never have been made", "about": "These values are gathered from the members' own records, and the series may have further members that aren't given here. A pair of members is compared in the methods that have both. The methods disagree on it if two put it in opposite orders, each by more than any stated margin, and it's otherwise too close to tell if one is within that margin. Signs are counted likewise. A percentage is null where the mean size is within the margin. Agreement between methods doesn't show that they're right.", "quantities": [{"quantity": "the reaction's enthalpy at 298 K, in kJ/mol", "methods_and_checks": ["Single points in def2-TZVPD in PySCF, on ωB97X-D3(BJ) structures (or in a few cases ωB97X-V's) that the learned potential OrbMol-v2 proposed, with harmonic thermal terms. Each is one reaction of free molecules in the gas, which was listed by rule, and the pair may react faster in another way. Against measurements on small molecules, ωB97M-V missed three of our five marks. Its reaction enthalpies are off by 7 kJ/mol on average (8%) in 27 cases with no transition metal, which passed, and by 20 (24%) in 14 with one, which missed. Its 16 rates of abstraction are off threefold on average, which passed. Its 12 other rates are off twentyfold, and their changes between like cases by 106%, which missed. The worst are its only two of transition metals: Ti(NMe2)4 with NH3 is ten million times too slow, for no known reason, and Fe(CO)4 with H2, which changes spin, 20,000 times too fast. Its 20 activation energies are off by 7 kJ/mol (42%), which missed. In that order CCSD(T), which lacks that Ti case, is off by 6%, 16%, elevenfold, eightfold and 21%. Four more cases have no calculated rate. Nearly all the rates are of silanes and germanes, and none is of Mo, W, Ru, Rh or Ir, nor of an exchange between centres, a silylation, an addition to an oxo or a transfer of O."], "members": [{"member": "BBr3 + Al(N(CH3)2)3 → BBr2N(CH3)2 + Al(N(CH3)2)2Br", "note": "Its own record has doubts.", "ωB97M-V": -163.3, "PW6B95-D3(BJ)": -161.5, "PBE0-D3(BJ)": -162.9, "r²SCAN-D4": -157.5}, {"member": "MoBr4 + Al(N(CH3)2)3 → Mo(N(CH3)2)Br3 + Al(N(CH3)2)2Br (MoBr4 as a triplet) (Mo(N(CH3)2)Br3 as a triplet)", "ωB97M-V": -70.2, "PW6B95-D3(BJ)": -60.1, "PBE0-D3(BJ)": -67.9, "r²SCAN-D4": -62.2}, {"member": "MoO2Br2 + Al(N(CH3)2)3 → MoO2(N(CH3)2)Br + Al(N(CH3)2)2Br", "note": "Its own record has doubts.", "ωB97M-V": -68.9, "PW6B95-D3(BJ)": -66.0, "PBE0-D3(BJ)": -71.4, "r²SCAN-D4": -68.1}, {"member": "NbBr5 + Al(N(CH3)2)3 → Nb(N(CH3)2)Br4 + Al(N(CH3)2)2Br", "note": "Its own record has doubts.", "ωB97M-V": -95.2, "PW6B95-D3(BJ)": -83.2, "PBE0-D3(BJ)": -88.8, "r²SCAN-D4": -83.4}, {"member": "ScBr3 + Al(N(CH3)2)3 → Sc(N(CH3)2)Br2 + Al(N(CH3)2)2Br", "note": "Its own record has doubts.", "ωB97M-V": -4.4, "PW6B95-D3(BJ)": -3.1, "PBE0-D3(BJ)": -7.4, "r²SCAN-D4": -4.0}, {"member": "SiBr4 + Al(N(CH3)2)3 → SiBr3N(CH3)2 + Al(N(CH3)2)2Br", "ωB97M-V": -79.4, "PW6B95-D3(BJ)": -75.8, "PBE0-D3(BJ)": -78.5, "r²SCAN-D4": -75.8}, {"member": "TaBr5 + Al(N(CH3)2)3 → Ta(N(CH3)2)Br4 + Al(N(CH3)2)2Br", "note": "Its own record has doubts.", "ωB97M-V": -86.5, "PW6B95-D3(BJ)": -77.6, "PBE0-D3(BJ)": -81.8, "r²SCAN-D4": -77.8}, {"member": "TiBr4 + Al(N(CH3)2)3 → Ti(N(CH3)2)Br3 + Al(N(CH3)2)2Br", "ωB97M-V": -58.4, "PW6B95-D3(BJ)": -50.8, "PBE0-D3(BJ)": -55.8, "r²SCAN-D4": -49.1}, {"member": "WBr5 + Al(N(CH3)2)3 → W(N(CH3)2)Br4 + Al(N(CH3)2)2Br", "note": "Its own record has doubts.", "ωB97M-V": -119.5, "PW6B95-D3(BJ)": -106.6, "PBE0-D3(BJ)": -113.0, "r²SCAN-D4": -108.2}], "agreement": {"margin": 4.0, "all methods": {"on_each_member's_sign": {"agree": 8, "disagree": 0, "too_close_to_tell": 1}, "on_each_pair's_order": {"agree": 34, "disagree": 0, "too_close_to_tell": 2}}, "PW6B95-D3(BJ) against ωB97M-V": {"on_each_member's_sign": {"agree": 8, "disagree": 0, "too_close_to_tell": 1}, "on_each_pair's_order": {"agree": 34, "disagree": 0, "too_close_to_tell": 2}, "mean_difference": 6.79, "mean_absolute_difference_as_percent_of_the_mean_size": 8.2, "mean_absolute_difference_in_changes_between_members_as_percent_of_their_mean_size": 10.9}, "PBE0-D3(BJ) against ωB97M-V": {"on_each_member's_sign": {"agree": 9, "disagree": 0}, "on_each_pair's_order": {"agree": 34, "disagree": 0, "too_close_to_tell": 2}, "mean_difference": 2.03, "mean_absolute_difference_as_percent_of_the_mean_size": 3.9, "mean_absolute_difference_in_changes_between_members_as_percent_of_their_mean_size": 8.4}, "r²SCAN-D4 against ωB97M-V": {"on_each_member's_sign": {"agree": 8, "disagree": 0, "too_close_to_tell": 1}, "on_each_pair's_order": {"agree": 34, "disagree": 0, "too_close_to_tell": 2}, "mean_difference": 6.63, "mean_absolute_difference_as_percent_of_the_mean_size": 8.0, "mean_absolute_difference_in_changes_between_members_as_percent_of_their_mean_size": 10.3}}}, {"quantity": "the enthalpy of the fastest path's highest saddle over the free reactants at 298 K, in kJ/mol", "methods_and_checks": ["Single points in def2-TZVPD in PySCF, on ωB97X-D3(BJ) structures (or in a few cases ωB97X-V's) that the learned potential OrbMol-v2 proposed, with harmonic thermal terms. Each is one reaction of free molecules in the gas, which was listed by rule, and the pair may react faster in another way. Against measurements on small molecules, ωB97M-V missed three of our five marks. Its reaction enthalpies are off by 7 kJ/mol on average (8%) in 27 cases with no transition metal, which passed, and by 20 (24%) in 14 with one, which missed. Its 16 rates of abstraction are off threefold on average, which passed. Its 12 other rates are off twentyfold, and their changes between like cases by 106%, which missed. The worst are its only two of transition metals: Ti(NMe2)4 with NH3 is ten million times too slow, for no known reason, and Fe(CO)4 with H2, which changes spin, 20,000 times too fast. Its 20 activation energies are off by 7 kJ/mol (42%), which missed. In that order CCSD(T), which lacks that Ti case, is off by 6%, 16%, elevenfold, eightfold and 21%. Four more cases have no calculated rate. Nearly all the rates are of silanes and germanes, and none is of Mo, W, Ru, Rh or Ir, nor of an exchange between centres, a silylation, an addition to an oxo or a transfer of O."], "members": [{"member": "BBr3 + Al(N(CH3)2)3 → BBr2N(CH3)2 + Al(N(CH3)2)2Br", "note": "Its own record has doubts.", "ωB97M-V": -186.2, "PW6B95-D3(BJ)": -183.2, "PBE0-D3(BJ)": -183.2, "r²SCAN-D4": -172.7}, {"member": "NbBr5 + Al(N(CH3)2)3 → Nb(N(CH3)2)Br4 + Al(N(CH3)2)2Br", "note": "Its own record has doubts.", "ωB97M-V": -107.1, "PW6B95-D3(BJ)": -115.9, "PBE0-D3(BJ)": -104.7, "r²SCAN-D4": -89.2}, {"member": "SiBr4 + Al(N(CH3)2)3 → SiBr3N(CH3)2 + Al(N(CH3)2)2Br", "ωB97M-V": 7.0, "PW6B95-D3(BJ)": 2.5, "PBE0-D3(BJ)": 6.6, "r²SCAN-D4": 15.2}, {"member": "TaBr5 + Al(N(CH3)2)3 → Ta(N(CH3)2)Br4 + Al(N(CH3)2)2Br", "note": "Its own record has doubts.", "ωB97M-V": -103.4, "PW6B95-D3(BJ)": -113.1, "PBE0-D3(BJ)": -100.5, "r²SCAN-D4": -83.6}], "agreement": {"margin": 4.0, "all methods": {"on_each_member's_sign": {"agree": 3, "disagree": 0, "too_close_to_tell": 1}, "on_each_pair's_order": {"agree": 5, "disagree": 0, "too_close_to_tell": 1}}, "PW6B95-D3(BJ) against ωB97M-V": {"on_each_member's_sign": {"agree": 3, "disagree": 0, "too_close_to_tell": 1}, "on_each_pair's_order": {"agree": 5, "disagree": 0, "too_close_to_tell": 1}, "mean_difference": -5.0, "mean_absolute_difference_as_percent_of_the_mean_size": 6.4, "mean_absolute_difference_in_changes_between_members_as_percent_of_their_mean_size": 7.3}, "PBE0-D3(BJ) against ωB97M-V": {"on_each_member's_sign": {"agree": 4, "disagree": 0}, "on_each_pair's_order": {"agree": 5, "disagree": 0, "too_close_to_tell": 1}, "mean_difference": 1.97, "mean_absolute_difference_as_percent_of_the_mean_size": 2.2, "mean_absolute_difference_in_changes_between_members_as_percent_of_their_mean_size": 1.8}, "r²SCAN-D4 against ωB97M-V": {"on_each_member's_sign": {"agree": 4, "disagree": 0}, "on_each_pair's_order": {"agree": 5, "disagree": 0, "too_close_to_tell": 1}, "mean_difference": 14.9, "mean_absolute_difference_as_percent_of_the_mean_size": 14.7, "mean_absolute_difference_in_changes_between_members_as_percent_of_their_mean_size": 6.7}}}]}